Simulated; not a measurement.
{"formula": "YPtAl4Ge2", "space_group": "R-3m", "property": "orbital make-up of the electronic states", "method": {"name": "r²SCAN, with Löwdin's projections of the states", "program": "our DFT code", "known_error": "In our tests on 61 crystals, our DFT code and VASP agreed within 0.05 eV on a centre and 1 point on a share nine times in ten, but another choice of orbitals often changes a share by 10 to 60% of itself, and typically moves a centre by 0.1 eV, or by 0.3 for an early metal's d and 0.7 for a metal's p."}, "notes": ["Our DFT code projects the states on free atoms' orbitals, made orthogonal by Löwdin's method, and our own script averages over energy, so counts and shares are approximate.", "A shell's centre is the mean energy of the middle 80% of its filled states, over all its element's atoms, and its marks are the means around their 10% and 90% points. Its count includes its share of the bonds, so a formally empty shell has one too.", "Energies are from the Fermi level, and states are counted down to −12 eV, or −17 for Y 4d, Al 3p, Ge 4s and Ge 4p. A shell may have gaps between its marks, so its centre is a mean and needn't be a level. Weight in a distant band can pull a mark far out, and the centre too.", "Densities of states are of both spins, and are converged to about 5%, except beside narrow peaks and in dips. Those at the Fermi level are averaged over about 0.1 eV, so beside a steep edge they take in its tail.", "The rest of the states lies in shells that aren't named, such as most elements' outer s, or in no orbital, as between the atoms. Most metals' empty p shells aren't projected on, so their neighbours' counts and shares take in part of that weight.", "The d shell of Y is wide enough to take in part of the neighbours' states, so its weight in the filled states and at the Fermi level can be too high.", "These states are calculated without spin–orbit coupling, which would split Pt 5d."], "structure": {"cell": {"a": 4.154, "c": 31.251}, "sites": [["Y", "3a", 0, 0, 0], ["Pt", "3b", 0, 0, 0.5], ["Al", "6c", 0, 0, 0.1914], ["Al", "6c", 0, 0, 0.4195], ["Ge", "6c", 0, 0, 0.2777]], "relaxed_in": "r²SCAN", "starting_structure": "a guess, made by putting other elements into another crystal's structure, and relaxing or resizing it with learned potentials"}, "values": {"filled_shells": {"Y 4d": {"electrons_per_atom": 2.0, "centre_eV": -2.93, "lower_mark_eV": -8.0, "upper_mark_eV": -0.9}, "Pt 5d": {"electrons_per_atom": 9.0, "centre_eV": -4.84, "lower_mark_eV": -6.2, "upper_mark_eV": -3.1}, "Al 3p": {"electrons_per_atom": 2.0, "centre_eV": -4.27, "lower_mark_eV": -9.3, "upper_mark_eV": -1.0}, "Ge 4s": {"electrons_per_atom": 1.3, "centre_eV": -9.06, "lower_mark_eV": -10.7, "upper_mark_eV": -4.9}, "Ge 4p": {"electrons_per_atom": 3.2, "centre_eV": -3.01, "lower_mark_eV": -6.0, "upper_mark_eV": -1.1}}, "states_at_the_fermi_level_per_eV_per_atom": 0.18, "mean_states_per_eV_per_atom_in_ranges_from_the_fermi_level": {"−1.5 to 0 eV": 0.28, "−0.3 to 0 eV": 0.16, "0 to 0.3 eV": 0.19, "0 to 1.5 eV": 0.24}, "shares_at_the_fermi_level_percent": {"Al 3p": 39, "Y 4d": 19, "Ge 4p": 19, "Pt 5d": 6, "Ge 4s": 1, "the rest": 16}, "states_at_the_fermi_level_per_eV_per_atom_of_its_element": {"Y 4d": 0.28, "Pt 5d": 0.081, "Al 3p": 0.14, "Ge 4s": 0.008, "Ge 4p": 0.14}}, "ground_state": {"method": "r²SCAN", "program": "our DFT code", "energy_above_hull_meV_per_atom": 0, "magnetic_order": "none"}, "notes_on_the_results": {"notes": ["Within 1.5 eV of the Fermi level the density of states, per eV and atom and averaged over about 0.1 eV, is highest (0.35) at −1.05 eV. Within 1.5 eV of the Fermi level it is lowest (0.15) at −0.15 eV."]}, "run_times": {"this_property": ["Our DFT code, r²SCAN single point with density of states (8 atoms, 10×10×10 k-mesh, 18×18×18 k-mesh for the density of states): 26 s on 16 vCPUs (AMD EPYC)."]}}